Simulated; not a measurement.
{"formula": "RaGdCuO2(BO3)", "space_group": "P4bm", "property": "magnetic ground state among collinear orders", "method": {"name": "r²SCAN", "program": "dft", "known_error": "On compounds whose moments are Gd's in our tests, it told rightly whether a magnet has a net moment or is an antiferromagnet in 74 of 88, and gave a net moment to 14 of the 68 antiferromagnets."}, "notes": ["The moments are spins alone, and a site's is that within a sphere whose radius is about 0.4 of its atom's shortest bond.", "The values with spin–orbit coupling rest on a further run, with no atom moved and the spins started along c. All the others leave it out.", "Nearly all the compounds of Ra from which the hull is built are copies of like elements' compounds, so a missing competing phase is likelier than usual."], "caution": "Some of these results are doubtful; see the notes after them.", "structure": {"cell": {"a": 5.502, "c": 7.621}, "sites": [["Ra", "2a", 0, 0, 0], ["Gd", "2a", 0, 0, 0.4941], ["Cu", "2b", 0.5, 0, 0.2883], ["B", "2b", 0.5, 0, 0.7462], ["O", "2b", 0.5, 0, 0.9278], ["O", "4c", 0.1557, 0.6557, 0.6588], ["O", "4c", 0.253, 0.753, 0.2988]], "relaxed_in": "r²SCAN", "starting_structure": "a guess, made by putting other elements into another crystal's structure, with its cell estimated from like compounds, by learned potentials and a fit to DFT's volumes"}, "values": {"magnetic_order": "antiferromagnetic", "kind_of_order_is_decided_in_this_method": false, "net_moment_μB_per_formula_unit": 0.0, "site_moments_μB": {"Gd": [6.9, -6.9], "Cu": [0.5, -0.5]}, "with_spin_orbit": {"sizes_of_spin_moments_μB": {"Gd": 6.87, "Cu": 0.5}}, "without_it_on_the_same_k_points": {"sizes_of_spin_moments_μB": {"Gd": 6.9, "Cu": 0.5}}, "list_of_orders": [{"order": "the ground state's order (spins opposed in all of the Cu–Cu pairs at 3.89 Å and all of the Gd–Gd pairs at 3.89 Å)", "energy_meV_per_magnetic_atom": -34}, {"order": "spins opposed in all of the Cu–Cu pairs at 3.89 Å and none of the Gd–Gd pairs at 3.89 Å", "energy_meV_per_magnetic_atom": -33}, {"order": "spins opposed in half of the Cu–Cu pairs at 3.89 Å, half of the Gd–Gd pairs at 3.89 Å and 1/4 of the Cu–Gd pairs at 6.66 Å (0.4 μB on Cu)", "energy_meV_per_magnetic_atom": -5.4}, {"order": "parallel spins (no moment on Cu)", "energy_meV_per_magnetic_atom": 0}]}, "ground_state": {"method": "r²SCAN", "program": "dft", "energy_above_hull_meV_per_atom": 0}, "notes_on_the_results": {"notes": ["By their coarse meshes of k-points, the list's energies can be several meV off.", "The magnetic order is undecided, since the lowest states are too close to rank with confidence. One of them has a net moment of 7.0 μB per formula unit, and the values are for another. Cu spins are opposed in all of the Cu–Cu pairs at 3.89 Å and in none at 5.50 Å. Gd spins are opposed in all of the Gd–Gd pairs at 3.89 Å and in none at 5.50 Å. The spins form alternating (100) layers, 2.8 Å apart. The pairs of Cu spins that O bridges at over 140° are Cu–O–Cu at 3.89 Å (175°), all opposed.", "This is the lowest state found from 13 collinear starts. The list's distances and energies, per Gd or Cu atom, are from rougher runs with fewer k-points, on the structure relaxed from parallel spins. With the two compared states relaxed and with the full k-points, this state lies 38 meV per Gd or Cu atom below parallel spins. The list leaves out further states, from −5.4 up. In the list, the states at −5.4 and 0 are metals.", "Without a U, the gap in r²SCAN of a compound with moments on an open d shell can be several times too narrow."]}}